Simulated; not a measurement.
{"material": "P4₂/n Hf₃Ge(100) on P4/nmm SnO(001)", "family": "metals on semiconductors and insulators", "design": {"substrate": "SnO", "film": "Hf3Ge", "fit": 1}, "method": "One abrupt interface between two stoichiometric slabs in vacuum, at 0 K, with the film strained to the substrate. Indices are on the axes of each space group's standard setting. Each crystal was relaxed beforehand in r²SCAN+rVV10 in VASP. The learned potential PET-MAD ranked its faces and endings, and with D3 chose the arrangement, and but for magnetic metals and some other magnets set the film's thinning and inner displacements and each slab's far face, which DFT holds as they are. r²SCAN+rVV10 in our DFT code (PAW, 480 eV, dipole correction) relaxed up to 6 Å on each side of the interface, and the same atoms of each slab alone, for up to three pairs of endings. The values are those of the pair with the highest work of separation less the cost of its two cuts, which is the potential's less what the bare slabs gain in DFT. Band edges are those of the unstrained bulk crystals in HSE06, plus any spin–orbit shift from r²SCAN in VASP, lined up by the atoms' potentials in each slab's middle, and followed to the interface along any field there.", "check_against_measurements": {"summary": "The barriers were compared with published measurements on 249 pairs, whatever face was measured and with a pair's two barriers related by its measured gap, and were 0.45 eV off for electrons and 0.53 for holes (root mean square), with the largest misses on wide gaps. Their differences between two substrates under one metal beat predicting none, though for electrons only narrowly without the gaps of over 5 eV, but those between two metals on one substrate didn't: they were 0.44 eV off against 0.38, though 70% of those measured at 0.2 eV or more had the right sign. The works were compared with those of 62 pairs, mostly from liquid drops on ceramics or glass and then raised by 28% (the median by which the solid metals' calculated surface energies exceed their liquids' measured surface tensions), and were 0.76 J/m² too high on average, most of all on nitrides, SiC and diamond, and their differences were worse than predicting none (1.04 against 0.54 J/m²). The dipole is unchecked. Where two metals' barriers were calculated to differ by 0.65 eV or more, the measured difference was typically a third of that, so a ranking of metals is the calculation's, and may not hold in real contacts. The 25 electron barriers that were calculated at 0.6 eV or less, with 1.5 eV or more for holes, were 0.5 eV too low on average. About a fifth of the library was added after this comparison: most of its magnets, ordered alloys and semimetals, every crystal of over 24 atoms, and those with Pr, Nd or a noble gas. Eleven electron barriers with those metals, seven of them Cr's, were then 0.77 eV off, or 0.43 without Cr on BN, which was 2.2 eV too low. Three more were stopped unfinished.", "properties": {"electron barrier": {"bar": "missed, with an error in a change of substrate of 0.63 eV, against a bar of 0.40 and 1.31 for predicting no change", "least_change_taken_as_resolved": "0.65 eV"}, "hole barrier": {"bar": "missed, with an error in a change of substrate of 0.80 eV, against a bar of 0.40 and 1.71 for predicting no change", "least_change_taken_as_resolved": "0.8 eV"}}, "failed": {"a barrier's change between two metals on one substrate": "an error of 0.44 eV, against a bar of 0.40 and 0.38 for predicting no change", "work of separation": "an error in a change of 1.04 J/m², against a bar of 0.45 and 0.54 for predicting no change"}}, "known_limit": "Against measurements of liquid metals on crystals with a gap, this method's works of separation did worse than predicting no change. They are those of ideal, clean faces, and can be many times the measured ones, above all on diamond, SiC and nitrides.", "warnings": ["Only those faces of Hf₃Ge that have small cells were tried, so it may have one of lower energy.", "Nothing tests how far the two crystals would react in time, or whether this interface could be grown. Other faces, endings or oxygen contents can give very different values."], "caution": "Some of these results are doubtful; see the notes after them.", "substrate": {"formula": "SnO", "space_group": "P4/nmm", "lattice_lengths_A": [3.797, 3.797, 4.771], "face": "(001)", "cells_in_the_ending": 1, "outer_planes_before_relaxing": "Sn, O₂ at 1.2 Å, Sn at 2.3 Å", "on_the_relaxed_bare_face": "each element's outermost atom lies at a depth of 0.0 Å for Sn and 1.2 Å for O", "hse06_gap_eV": 0.24, "r2scan_rvv10_gap_without_spin_orbit_coupling_eV": -0.01, "spin_orbit_coupling_included": true, "bare_ionisation_energy_eV": 4.37, "bare_electron_affinity_eV": 4.13}, "film": {"formula": "Hf3Ge", "space_group": "P4_2/n", "lattice_lengths_A": [10.888, 10.888, 5.394], "face": "(100)", "cells_in_the_ending": 1, "outer_planes_before_relaxing": "Hf₂, Hf at 0.6 Å, HfGe at 1.2 Å, Hf at 1.5 Å", "on_the_relaxed_bare_face": "each element's outermost atom lies at a depth of 0.0 Å for Hf and 0.9 Å for Ge", "note": "The lattice lengths are the unstrained crystal's, and the bare levels the strained film's.", "bare_work_function_eV": 3.63}, "fit": "1 cell of Hf₃Ge(100) on 4 of SnO(001), with [001] along [110], in 57.7 Å² and 128 atoms; the film is strained by −0.4% and −1.4% in the plane and +0.8% along its normal", "values": {"electron_barrier_eV": -0.18, "hole_barrier_eV": 0.42, "work_of_separation_J_per_m2": 1.68, "shortest_distance_across_A": 2.02, "interface_dipole_eV": -0.31}, "standard_errors": {"electron_barrier_eV": 0.2, "hole_barrier_eV": 0.2, "interface_dipole_eV": 0.2}, "definitions": {"electron_barrier_eV": "The substrate's conduction edge less the Fermi level.", "hole_barrier_eV": "The Fermi level less the substrate's valence edge.", "work_of_separation_J_per_m2": "The energy to part the interface into two relaxed slabs, with the film still strained.", "shortest_distance_across_A": "The shortest distance between an atom of the substrate and one of the film.", "interface_dipole_eV": "How far joining raises the film's levels against the substrate's, from where a common vacuum level puts them.", "standard_errors": "Rough allowances for tied endings, a field in a slab, charge in r²SCAN's bands or a semimetal's gap on the k-mesh. They aren't statistical, and leave out the method's own error."}, "search": ["the learned potential PET-MAD, with D3's dispersion, relaxed 30 placings of 3 pairs of endings, and has a work of separation of 1.66 J/m² for this one", "SnO ends, before relaxing and in one cell of its face, in Sn, O₂ at 1.2 Å, Sn at 2.3 Å", "Hf₃Ge ends, before relaxing and in one cell of its face, in Hf₂, Hf at 0.6 Å, HfGe at 1.2 Å, Hf at 1.5 Å"], "other_endings": ["in the same DFT with Hf₃Ge ending in HfGe, Hf₂ at 0.7 Å, Hf at 1.2 Å, HfGe at 1.8 Å, which ranks 0.61 J/m² behind: electron barrier −0.25 eV, hole barrier 0.49 eV, dipole −0.17 eV and work of separation 1.00 J/m², with a bare work function of 3.71 eV for Hf₃Ge and Hf–Sn nearest across (its joined cell's furthest atom, of O, moved 0.48 Å; less sure, for charge in r²SCAN's own bands and a negative barrier)", "in the same DFT with Hf₃Ge ending in HfGe, HfGe at 0.8 Å, Hf₂ at 1.5 Å, Hf at 2.0 Å, which ranks 0.66 J/m² behind: electron barrier −0.16 eV, hole barrier 0.40 eV, dipole +0.08 eV and work of separation 1.01 J/m², with a bare work function of 4.05 eV for Hf₃Ge and Hf–Sn nearest across (its joined cell's furthest atom, of O, moved 0.43 Å; less sure, for charge in r²SCAN's own bands and a negative barrier)"], "bonding": "shortest distance across 2.02 Å (Hf–O, the film's atom first); contacts within 1.17 times their covalent radii and 0.7 Å of both atoms' shortest: Hf–O 3.5 per nm² at 2.02–2.49 Å, Hf–Sn 12.1 per nm² at 2.78–2.99 Å, Ge–Sn 1.7 per nm² at 3.02 Å", "structure": {"cell_A": [[3.797, 3.797, 0.0], [-7.594, 7.594, 0.0], [0.0, 0.0, 53.76]], "symbols": "Sn O O Sn Sn O O Sn Sn O O Sn Sn O O Sn Sn O O Sn Sn O O Sn Sn O O Sn Sn O O Sn Sn O O Sn Sn O O Sn Sn O O Sn Sn O O Sn Sn O O Sn Sn O O Sn Sn O O Sn Sn O O Sn Sn O O Sn Sn O O Sn Sn O O Sn Sn O O Sn Ge Hf Hf Ge Hf Hf Hf Hf Ge Hf Hf Ge Hf Hf Hf Hf Ge Hf Hf Ge Hf Hf Hf Hf Ge Hf Hf Ge Hf Hf Hf Hf Ge Hf Hf Ge Hf Hf Hf Hf Ge Hf Hf Ge Hf Hf Hf Hf", "substrate_atoms": 80, "positions_from_the_learned_potential_A": [[-3.8, 5.7, 7.06], [-0.01, 7.6, 8.22], [-1.9, 5.7, 8.22], [-1.9, 3.8, 9.38], [-3.8, 5.7, 11.97], [-3.8, 3.8, 13.12], [-1.9, 5.7, 13.12], [-1.9, 3.8, 14.27], [-3.8, 5.7, 16.74], [-3.8, 3.8, 17.89], [-1.9, 5.7, 17.89], [-1.9, 3.8, 19.04], [-3.8, 5.7, 21.51], [-3.8, 3.8, 22.66], [-1.9, 5.7, 22.66], [-1.9, 3.8, 23.81], [-3.99, 5.77, 26.37], [-0.18, 7.0, 28.82], [-2.42, 5.57, 27.81], [-1.74, 3.91, 29.01], [-3.8, 9.5, 7.06], [-3.8, 7.6, 8.22], [-1.9, 9.5, 8.22], [-1.9, 7.6, 9.38], [-3.8, 9.49, 11.97], [-3.8, 7.59, 13.12], [-5.7, 5.7, 13.12], [-1.9, 7.59, 14.27], [-3.8, 9.49, 16.74], [-3.8, 7.59, 17.89], [-5.7, 5.7, 17.89], [-1.9, 7.59, 19.04], [-3.8, 9.49, 21.51], [-3.8, 7.59, 22.66], [-5.7, 5.7, 22.66], [-1.9, 7.59, 23.81], [-3.72, 9.36, 26.2], [-4.19, 7.66, 27.3], [-1.95, 8.98, 27.38], [-2.62, 7.6, 28.77], [-0.0, 1.9, 7.06], [3.79, 3.8, 8.22], [1.89, 1.9, 8.22], [-5.7, 7.6, 9.38], [0.0, 1.9, 11.97], [0.0, 0.0, 13.12], [1.9, 1.9, 13.12], [-5.7, 7.59, 14.27], [0.0, 1.9, 16.74], [0.0, 0.0, 17.89], [1.9, 1.9, 17.89], [-5.7, 7.59, 19.04], [0.0, 1.9, 21.51], [0.0, 0.0, 22.66], [1.9, 1.9, 22.66], [-5.7, 7.59, 23.81], [0.0, 1.42, 27.01], [3.07, 3.24, 27.52], [0.74, 1.6, 29.12], [-5.79, 7.46, 30.06], [-0.0, 5.7, 7.06], [-0.01, 3.8, 8.22], [1.89, 5.7, 8.22], [1.89, 3.8, 9.38], [-0.0, 5.7, 11.97], [0.0, 3.8, 13.12], [-1.9, 1.9, 13.12], [1.9, 3.8, 14.27], [-0.0, 5.7, 16.74], [0.0, 3.8, 17.89], [-1.9, 1.9, 17.89], [1.9, 3.8, 19.04], [-0.0, 5.7, 21.51], [0.0, 3.8, 22.66], [-1.9, 1.9, 22.66], [1.9, 3.8, 23.81], [0.06, 5.9, 26.93], [0.13, 4.11, 28.01], [-1.77, 2.27, 27.68], [1.77, 3.49, 29.15], [-2.46, 3.19, 46.7], [-1.08, 5.56, 46.5], [-3.33, 7.82, 45.97], [-5.78, 6.38, 45.94], [-0.2, 2.66, 45.25], [3.14, 3.25, 44.97], [-3.83, 4.76, 44.93], [0.88, 5.52, 44.29], [-1.79, 6.58, 44.11], [-5.54, 8.22, 43.92], [-2.62, 9.12, 43.2], [1.18, 3.14, 43.0], [-1.51, 4.18, 42.84], [-0.6, 1.17, 42.37], [-3.66, 6.52, 42.0], [-0.36, 6.99, 41.73], [-6.19, 7.25, 41.26], [-4.8, 9.61, 41.1], [0.65, 4.15, 40.52], [-1.7, 2.76, 40.36], [-1.94, 8.62, 39.9], [-2.4, 5.31, 39.63], [-0.18, 0.75, 39.27], [-4.74, 7.48, 38.83], [1.78, 2.54, 38.58], [0.18, 6.35, 38.43], [-0.74, 3.4, 37.7], [-2.34, 7.21, 37.55], [-3.41, 9.87, 37.3], [-4.18, 5.2, 36.86], [1.85, 4.45, 36.49], [-6.21, 8.7, 36.24], [-2.64, 3.2, 35.78], [-1.19, 5.6, 35.64], [-3.37, 7.73, 34.99], [-5.78, 6.28, 34.86], [-0.18, 2.78, 34.45], [3.08, 3.2, 34.15], [-3.74, 4.79, 33.81], [1.01, 5.58, 33.32], [-1.68, 6.61, 33.15], [-5.63, 8.22, 32.96], [-2.73, 9.18, 32.09], [1.24, 3.16, 32.08], [-1.4, 4.17, 31.89], [-0.58, 1.3, 31.13], [-3.55, 6.35, 31.23], [-0.33, 7.09, 30.82]], "relaxed_positions_A": [[-3.8, 5.7, 7.06], [-0.01, 7.6, 8.22], [-1.9, 5.7, 8.22], [-1.9, 3.8, 9.38], [-3.8, 5.7, 11.97], [-3.8, 3.8, 13.12], [-1.9, 5.7, 13.12], [-1.9, 3.8, 14.27], [-3.8, 5.7, 16.74], [-3.8, 3.8, 17.89], [-1.9, 5.7, 17.89], [-1.9, 3.8, 19.04], [-3.8, 5.7, 21.51], [-3.8, 3.8, 22.66], [-1.9, 5.7, 22.66], [-1.9, 3.8, 23.81], [-3.97, 5.73, 26.36], [-0.19, 7.01, 28.82], [-2.36, 5.54, 27.77], [-1.71, 3.9, 29.02], [-3.8, 9.5, 7.06], [-3.8, 7.6, 8.22], [-1.9, 9.5, 8.22], [-1.9, 7.6, 9.38], [-3.8, 9.49, 11.97], [-3.8, 7.59, 13.12], [-5.7, 5.7, 13.12], [-1.9, 7.59, 14.27], [-3.8, 9.49, 16.74], [-3.8, 7.59, 17.89], [-5.7, 5.7, 17.89], [-1.9, 7.59, 19.04], [-3.8, 9.49, 21.51], [-3.8, 7.59, 22.66], [-5.7, 5.7, 22.66], [-1.9, 7.59, 23.81], [-3.7, 9.37, 26.21], [-4.16, 7.62, 27.25], [-1.93, 8.95, 27.38], [-2.6, 7.56, 28.74], [-0.0, 1.9, 7.06], [3.79, 3.8, 8.22], [1.89, 1.9, 8.22], [-5.7, 7.6, 9.38], [0.0, 1.9, 11.97], [0.0, 0.0, 13.12], [1.9, 1.9, 13.12], [-5.7, 7.59, 14.27], [0.0, 1.9, 16.74], [0.0, 0.0, 17.89], [1.9, 1.9, 17.89], [-5.7, 7.59, 19.04], [0.0, 1.9, 21.51], [0.0, 0.0, 22.66], [1.9, 1.9, 22.66], [-5.7, 7.59, 23.81], [0.01, 1.45, 27.01], [3.08, 3.26, 27.48], [0.76, 1.61, 29.09], [-5.82, 7.48, 30.06], [-0.0, 5.7, 7.06], [-0.01, 3.8, 8.22], [1.89, 5.7, 8.22], [1.89, 3.8, 9.38], [0.0, 5.7, 11.97], [0.0, 3.8, 13.12], [-1.9, 1.9, 13.12], [1.9, 3.8, 14.27], [0.0, 5.7, 16.74], [0.0, 3.8, 17.89], [-1.9, 1.9, 17.89], [1.9, 3.8, 19.04], [0.0, 5.7, 21.51], [0.0, 3.8, 22.66], [-1.9, 1.9, 22.66], [1.9, 3.8, 23.81], [0.05, 5.9, 26.94], [0.15, 4.11, 28.01], [-1.77, 2.32, 27.63], [1.79, 3.49, 29.14], [-2.48, 3.21, 46.72], [-1.1, 5.59, 46.52], [-3.35, 7.84, 45.98], [-5.79, 6.4, 45.96], [-0.22, 2.68, 45.27], [3.13, 3.27, 44.99], [-3.84, 4.79, 44.94], [0.86, 5.54, 44.31], [-1.8, 6.6, 44.12], [-5.56, 8.25, 43.93], [-2.63, 9.15, 43.22], [1.17, 3.17, 43.01], [-1.52, 4.21, 42.85], [-0.62, 1.2, 42.38], [-3.67, 6.54, 42.02], [-0.37, 7.01, 41.74], [-6.21, 7.28, 41.27], [-4.82, 9.63, 41.12], [0.64, 4.18, 40.54], [-1.71, 2.79, 40.38], [-1.96, 8.65, 39.91], [-2.42, 5.33, 39.65], [-0.2, 0.78, 39.28], [-4.76, 7.5, 38.84], [1.77, 2.56, 38.59], [0.17, 6.38, 38.45], [-0.75, 3.43, 37.72], [-2.36, 7.24, 37.57], [-3.43, 9.9, 37.32], [-4.19, 5.23, 36.88], [1.83, 4.47, 36.51], [-6.24, 8.72, 36.25], [-2.66, 3.24, 35.79], [-1.2, 5.64, 35.65], [-3.38, 7.77, 35.02], [-5.77, 6.3, 34.86], [-0.2, 2.84, 34.44], [3.07, 3.18, 34.19], [-3.74, 4.82, 33.79], [0.99, 5.58, 33.34], [-1.69, 6.66, 33.16], [-5.61, 8.22, 32.95], [-2.79, 9.24, 32.08], [1.26, 3.16, 32.1], [-1.39, 4.2, 31.92], [-0.61, 1.31, 31.15], [-3.53, 6.4, 31.22], [-0.31, 7.1, 30.83]], "largest_force_eV_per_A": 0.052}, "notes_on_the_results": {"warnings": ["r²SCAN all but closes SnO's gap, so its edges are less sure.", "The Fermi level has reached r²SCAN's own conduction band, whose carriers hold it back, so the barriers are less sure. The edges are read just behind the relaxed atoms.", "A negative barrier's size isn't reliable, since the edges were corrected after the charge had settled, and the k-mesh misses the band's extremum. It means that there is little or no barrier, and that the other is about the gap.", "The joined cell has rearranged, moving an atom of O in SnO by 2.0 Å, and another search could end elsewhere.", "The crystals have begun to react or mix, and the values include that. These atoms have lost at least half of their shortest bonds to their own crystal, and are bonded to the other: 1 Sn of SnO (from O to Hf)."]}, "run_times": ["structure search with the learned potential PET-MAD and D3 (128 atoms): 391 s on 16 vCPUs (AMD EPYC).", "r²SCAN+rVV10 potentials and edges of a bulk crystal in our DFT code (4 atoms): 7 s on 16 vCPUs (Intel Xeon).", "HSE06 band edges of a bulk crystal in our DFT code (4 atoms): 8 s on 16 vCPUs (AMD EPYC).", "r²SCAN+rVV10 relaxation of a slab in our DFT code, 7 runs (48 to 128 atoms): 73 to 899 s each on 16 vCPUs (AMD EPYC).", "r²SCAN+rVV10 single point of a slab in our DFT code, 3 runs (128 atoms): 347 to 562 s each on 60 vCPUs (AMD EPYC, Intel Xeon).", "r²SCAN+rVV10 single point of a slab in our DFT code, 4 runs (48 to 80 atoms): 95 to 145 s each on 16 vCPUs (AMD EPYC, Intel Xeon)."]}